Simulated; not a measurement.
{"title": "Diffusion of Na through TiC, as an interstitial", "series": ["Guests in TiC, between the sites", "Na in conducting carbides, between the sites"], "method": "Plane-wave PAW DFT in our DFT code, in a neutral periodic cell of the ideal crystal, of fixed size, at 0 K, with no zero-point energy or spin–orbit coupling. The learned potential PET-OMat-S 1.0 proposed starting structures, and gives none of the values. r²SCAN relaxed them with quicker settings: a 2×2×2 k-mesh, a smearing of 0.2 eV, coarser grids, larger cores for a host's late metals, and plane waves that fade out around 390 eV. r²SCAN's energies are single points at those structures, on a 6×6×6 mesh (interpolated from a coarser one) with that cutoff at 390 eV and a search for lower electronic and magnetic states, and are extrapolated from a smearing of 0.1 eV to none. PBEsol, RPBE and optB86b-vdW gave single points on the coarse mesh, with spin only where r²SCAN has moments and with those structures stretched to each one's own lattice, and take r²SCAN's correction for the mesh.", "search": "The potential found 12 forms and tried 83 paths between them. r²SCAN then made 21 relaxations, screened the saddles that could matter by single points, and made 8 climbing-image elastic bands, from bent starts. No saddle's vibrations were calculated. The search lets the guest push out a host atom that stays near, but adds no other defect to the ideal crystal. This is diffusion through the perfect lattice, while in a real film grain boundaries are often much faster.", "definitions": "The migration barrier is the highest saddle of the lowest path found on which the guest can travel without end, over the defect's lowest form. The highest saddle over the guest's own element is the solution energy plus the barrier. The guest comes from body-centred cubic Na. The host's formation energy takes its carbon from diamond. A relaxation volume is by how much the defect would swell a free crystal, and directions are on the conventional cell's three axes.", "known_errors": "Interstitials' barriers in compounds haven't been checked against measurements. In tests, a final mesh 1.6 times as dense moved 9 barriers by 0.01 eV on average (0.4% of their size, and 0.03 eV at most), and 21 vacancies' formation energies by 0.03 eV on average (1.4% of their size, and 0.13 eV at most). Cells of twice the size moved 14 barriers by 0.09 eV on average (3.0% of their size, and 0.39 eV at most), and 12 vacancies' formation energies by 0.07 eV on average (2.3% of their size, and 0.29 eV at most). VASP in our DFT code's place moved 7 barriers by 0.01 eV on average (0.3% of their size, and 0.02 eV at most), and 4 vacancies' formation energies by 0.01 eV on average (0.3% of their size, and 0.02 eV at most). The search can miss a lower path or form. Of 53 routes that a test searched again, twice as hard and with other potentials, 4 ended with a saddle or a resting form over 0.1 eV lower, and 2 with one that much higher, by up to 23% of the barrier. ", "host": {"name": "TiC", "structure": "rock salt", "space_group": "Fm-3m (225)", "r²SCAN lattice constants, Å": [4.328, 4.328, 4.328], "r²SCAN bulk modulus, GPa": 263, "supercell": "128 sites, at least 12.24 Å from their images", "formation energy, eV per atom": {"r²SCAN": -1.04, "PBEsol": -0.93, "RPBE": -0.88, "optB86b-vdW": -0.97}, "r²SCAN mean Bader charges, e": {"Ti": 1.79, "C": -1.79}, "r²SCAN chemical potentials, in eV from the pure elements'": {"Ti-rich (where C vacancies cost nothing)": {"Ti": -1.29, "C": -0.8}, "C-rich": {"Ti": -2.09, "C": 0.0}}}, "values": {"migration barrier, eV": {"r²SCAN": 3.11, "PBEsol": 3.5, "RPBE": 3.31, "optB86b-vdW": 3.14}, "solution energy, eV": {"r²SCAN": 7.32, "PBEsol": 7.15, "RPBE": 7.07, "optB86b-vdW": 7.28}, "highest saddle over the guest's own element, eV": {"r²SCAN": 10.43, "PBEsol": 10.65, "RPBE": 10.38, "optB86b-vdW": 10.42}, "directions": "That barrier is for travel in all three dimensions.", "with the guest never resting on a host atom's site": {"lowest such form over the lowest of all, eV": {"r²SCAN": 2.34, "PBEsol": 2.85, "RPBE": 2.74, "optB86b-vdW": 2.44}, "migration barrier from that form, eV": {"r²SCAN": 0.77, "PBEsol": 0.78, "RPBE": 0.69, "optB86b-vdW": 0.78}}, "agreement": "r²SCAN, PBEsol, RPBE and optB86b-vdW put the migration barrier from 3.11 to 3.50 eV, a spread of 13% of r²SCAN's value."}, "rates": {"about": "Each is log₁₀ of a rate in s⁻¹, as ν exp(−E/kT) with that functional's energy. ν is 12 THz, the frequency in a sine-shaped well of the limiting hop's r²SCAN height, length and mass. That leaves out the entropy and the number of equivalent hops, which can add two or more decades, and an error of 0.1 eV is 0.75 decades at 400 °C.", "one interstitial's passages over the highest saddle": {"100 °C": {"r²SCAN": -28.9, "PBEsol": -34.2, "RPBE": -31.6, "optB86b-vdW": -29.3}, "400 °C": {"r²SCAN": -10.2, "PBEsol": -13.1, "RPBE": -11.7, "optB86b-vdW": -10.4}, "800 °C": {"r²SCAN": -1.5, "PBEsol": -3.4, "RPBE": -2.5, "optB86b-vdW": -1.7}}}, "the lowest form, in r²SCAN": {"form": "The guest is on a site of C, 0.33 Å from its centre. An atom of C (2.3 Å from the guest) lies off the sites, 1.5 Å from an atom of C.", "guest's nearest atoms' distances, Å": {"C": [2.29, 2.74, 2.79, 2.8], "Ti": [2.31, 2.31, 2.36, 2.6, 2.61, 2.63]}, "guest's Bader charge, e": 0.7, "guest's Bader volume, Å³": 6.6, "guest's moment, μB": 0.0, "relaxation volume, Å³": 18.1, "atoms around the guest (x y z from it, Å)": "C 1.20 -1.54 -1.20; Ti 0.21 -0.15 2.29; Ti -2.29 -0.14 -0.21; Ti 0.23 2.34 -0.23; Ti 2.59 -0.09 -0.27; Ti 0.27 -0.08 -2.59; Ti 0.03 -2.63 -0.02; C -1.93 -0.13 1.93; C 0.20 2.01 1.93; C -1.93 2.01 -0.21; C 2.33 -0.14 1.92; C -1.92 -0.13 -2.33; C -1.99 -2.29 -0.19; C 0.19 -2.29 2.00; C 2.35 2.03 -0.22; C 0.22 2.03 -2.36; C 0.34 -2.23 -2.21; C 2.21 -2.23 -0.34; Ti -1.94 2.02 1.94; C 2.47 -0.07 -2.47"}, "the highest saddle, in r²SCAN": {"on a hop in which": "an atom of C moves 1.79 Å and the guest moves 1.54 Å", "guest's nearest atoms' distances, Å": {"C": [1.96, 2.26, 2.26, 2.28], "Ti": [2.13, 2.14, 2.14]}, "guest's Bader charge, e": 0.71, "guest's Bader volume, Å³": 5.4, "guest's moment, μB": 0.0, "relaxation volume, Å³": 19.3, "atoms around the guest (x y z from it, Å)": "C -1.16 1.12 1.12; Ti 1.86 0.73 0.73; Ti -0.76 0.72 -1.87; Ti -0.76 -1.87 0.73; C 1.52 0.64 -1.54; C 1.52 -1.54 0.65; C -0.67 -1.54 -1.54; Ti 1.52 -1.54 -1.54; Ti -0.63 2.91 0.62; Ti -0.63 0.62 2.92; Ti -2.95 0.60 0.60; C 1.54 2.80 0.64; C 1.54 0.64 2.80; C -0.66 2.80 -1.56; C -0.66 -1.56 2.80; C -2.83 0.63 -1.56; C -2.83 -1.57 0.64"}, "path": {"about": "Energies here are r²SCAN's with the quicker settings, over form A, which is the lowest with the final ones. These hops can be repeated without end, and each round advances the guest by 1.53 Å along [1 -1 0] on average.", "forms": {"A": {"energy, eV": 0.0, "form": "The guest is on a site of C, 0.33 Å from its centre. An atom of C (2.3 Å from the guest) lies off the sites, 1.5 Å from an atom of C."}, "B": {"energy, eV": 2.38, "form": "The guest lies off the sites, 1.87 Å from the nearest."}}, "hops": [{"from": "A", "to": "B", "in which": "an atom of C moves 1.79 Å and the guest moves 1.54 Å", "top, eV": 3.09}, {"from": "B", "to": "A", "in which": "an atom of C moves 1.79 Å and the guest moves 1.54 Å", "top, eV": 3.09}, {"from": "A", "to": "A", "in which": "an atom of C moves 2.05 Å", "top, eV": 1.01}]}, "run_times": ["r²SCAN relaxation of the perfect supercell, in our DFT code (128 atoms): 61 s on 16 vCPUs (AMD EPYC).", "r²SCAN single points at the full cutoff, on the fine mesh with a search for lower electronic states, and on the coarse mesh, in our DFT code, 5 runs (128 to 129 atoms): 326 to 1,045 s each on 32 vCPUs (AMD EPYC, Intel Xeon).", "single points in PBEsol, RPBE, optB86b-vdW, in our DFT code, 2 runs (128 to 129 atoms): 114 to 608 s each on 8 vCPUs (AMD EPYC).", "relaxations of a reference crystal or molecule in each functional, in our DFT code, 8 runs (2 to 8 atoms): 4 to 18 s each on 8 vCPUs (AMD EPYC).", "a search for forms and paths with the learned potential PET-OMat-S 1.0, which only proposes structures (129 atoms): 1,221 s on 8 vCPUs (Intel Xeon).", "a stretch of the search for the lowest path, which is many r²SCAN relaxations and elastic bands, in our DFT code, 3 runs (129 atoms): 777 to 4,613 s each on 16 vCPUs (Intel Xeon)."]}